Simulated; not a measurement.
{"formula": "Y6MgSn2S14", "space_group": "P3", "property": "orbital make-up of the electronic states", "method": {"name": "r²SCAN, with Löwdin's projections of the states", "program": "our DFT code", "known_error": "In our tests on 61 crystals, our DFT code and VASP agreed within 0.05 eV on a centre and 1 point on a share nine times in ten, but another choice of orbitals often changes a share by 10 to 60% of itself, and typically moves a centre by 0.1 eV, or by 0.3 for an early metal's d and 0.7 for a metal's p."}, "notes": ["Our DFT code projects the states on free atoms' orbitals, made orthogonal by Löwdin's method, and our own script averages over energy, so counts and shares are approximate.", "A shell's centre is the mean energy of the middle 80% of its filled states, over all its element's atoms, and its marks are the means around their 10% and 90% points. Its count includes its share of the bonds, so a formally empty shell has one too.", "Energies are from the valence-band top, and states are counted down to −17 eV. A shell may have gaps between its marks, so its centre is a mean and needn't be a level. Weight in a distant band can pull a mark far out, and the centre too.", "The shares of the highest filled and the lowest empty state are means over any states that are degenerate with them. Those within 0.3 eV can differ, since a flatter band nearby can outweigh that state.", "The rest of the states lies in shells that aren't named, such as most elements' outer s, or in no orbital, as between the atoms. Most metals' empty p shells aren't projected on, so their neighbours' counts and shares take in part of that weight.", "The d shell of Y is wide enough to take in part of the neighbours' states, so its weight in the filled states can be too high.", "These states are calculated without spin–orbit coupling, which would split Sn 5p.", "The remaining notes are on the crystal's structure and ground state.", "The gap in r²SCAN is typically 20 to 30% too narrow, by our tests."], "caution": "The crystal's structure or ground state is in some doubt; see the notes after the results.", "values": {"filled_shells": {"Y 4d": {"electrons_per_atom": 1.7, "centre_eV": null, "lower_mark_eV": null, "upper_mark_eV": -1.0}, "Sn 5s": {"electrons_per_atom": 1.2, "centre_eV": -8.31, "lower_mark_eV": -13.4, "upper_mark_eV": -4.9}, "Sn 5p": {"electrons_per_atom": 1.9, "centre_eV": null, "lower_mark_eV": null, "upper_mark_eV": -1.8}, "S 3p": {"electrons_per_atom": 4.8, "centre_eV": -2.07, "lower_mark_eV": -4.0, "upper_mark_eV": -0.6}}, "shares_within_0.3_eV_of_the_valence_band_top_percent": {"S 3p": 92, "Y 4d": 6, "the rest": 2}, "shares_within_0.3_eV_of_the_conduction_band_bottom_percent": {"S 3p": 35, "Sn 5s": 28, "Y 4d": 23, "Sn 5p": 3, "the rest": 11}, "shares_of_the_highest_filled_state_percent": {"S 3p": 95, "Y 4d": 3, "the rest": 2}, "shares_of_the_lowest_empty_state_percent": {"S 3p": 33, "Sn 5s": 31, "Y 4d": 20, "Sn 5p": 4, "the rest": 12}}, "structure": {"cell": {"a": 9.714, "c": 6.223}, "sites": [["Y", "3d", 0.1532, 0.3578, 0], ["Y", "3d", 0.3642, 0.2116, 0.5122], ["Mg", "1a", 0, 0, 0.3326], ["Sn", "1b", "1/3", "2/3", 0.4379], ["Sn", "1c", "2/3", "1/3", 0.9498], ["S", "1b", "1/3", "2/3", 0.8203], ["S", "1c", "2/3", "1/3", 0.3303], ["S", "3d", 0.1104, 0.2507, 0.583], ["S", "3d", 0.0822, 0.5603, 0.2584], ["S", "3d", 0.2504, 0.1381, 0.105], ["S", "3d", 0.5193, 0.0821, 0.7695]], "relaxed_in": "r²SCAN", "starting_structure": "a guess, made by putting other elements into a known structure and scaling its cell"}, "ground_state": {"method": "r²SCAN", "program": "our DFT code", "energy_above_hull_meV_per_atom": 31, "magnetic_order": "none"}, "notes_on_the_results": {"notes": ["Part of Y 4d lies far down, among the s bands, which pull its lower mark down to −11.7 eV, and can pull its centre too, which comes out at −3.34 eV, so neither is given as a value.", "Part of Sn 5p lies far down, among the s bands, which pull its lower mark down to −12.4 eV, and can pull its centre too, which comes out at −5.94 eV, so neither is given as a value.", "The remaining notes are on the crystal's structure and ground state.", "The crystal's relaxation moved far from the starting structure."]}, "run_times": {"this_property": ["Our DFT code, r²SCAN single point with density of states (23 atoms, 36 k-points, 441-point k-mesh for the density of states): 66 s on 16 vCPUs (AMD EPYC)."]}}